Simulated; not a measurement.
{"formula": "Ba4SrRu3O12", "space_group": "P6_3mc", "property": "orbital make-up of the electronic states", "method": {"name": "r²SCAN, with Löwdin's projections of the states", "program": "our DFT code", "known_error": "In our tests on 61 crystals, our DFT code and VASP agreed within 0.05 eV on a centre and 1 point on a share nine times in ten, but another choice of orbitals often changes a share by 10 to 60% of itself, and typically moves a centre by 0.1 eV, or by 0.3 for an early metal's d and 0.7 for a metal's p."}, "notes": ["Our DFT code projects the states on free atoms' orbitals, made orthogonal by Löwdin's method, and our own script averages over energy, so counts and shares are approximate.", "A shell's centre is the mean energy of the middle 80% of its filled states, over all its element's atoms, and its marks are the means around their 10% and 90% points. Its count includes its share of the bonds, so a formally empty shell has one too.", "What a shell has below the lowest energy that is counted, as in the 2s bands of N, O and F, is left out, so its count can be short.", "Energies are from the valence-band top, and states are counted down to −12 eV, or −17 for Ba 5p. A shell may have gaps between its marks, so its centre is a mean and needn't be a level. Weight in a distant band can pull a mark far out, and the centre too.", "The shares of the highest filled and the lowest empty state are means over any states that are degenerate with them. Those within 0.3 eV can differ, since a flatter band nearby can outweigh that state.", "The rest of the states lies in shells that aren't named, such as most elements' outer s, or in no orbital, as between the atoms. Most metals' empty p shells aren't projected on, so their neighbours' counts and shares take in part of that weight.", "The empty d shells of Ba and Sr are projected on for the shares, and not for the counts.", "The d shells of Ba and Sr are wide enough to take in part of the neighbours' states, so their weight in the filled states can be too high.", "These states are calculated without spin–orbit coupling, which would split Ba 5p.", "The remaining notes are on the crystal's structure and ground state.", "r²SCAN can choose the wrong magnetic order, or give one to a crystal that really has none."], "caution": "The crystal's structure or ground state is in some doubt; see the notes after the results.", "values": {"filled_shells": {"Ba 5p": {"electrons_per_atom": 5.9, "centre_eV": -12.12, "lower_mark_eV": -12.5, "upper_mark_eV": -11.2}, "Ru 4d": {"electrons_per_atom": 5.7, "centre_eV": -4.51, "lower_mark_eV": -6.6, "upper_mark_eV": -0.7}, "O 2p": {"electrons_per_atom": 5.0, "centre_eV": -3.37, "lower_mark_eV": -6.0, "upper_mark_eV": -1.5}}, "shares_within_0.3_eV_of_the_valence_band_top_percent": {"Ru 4d": 53, "O 2p": 40, "Ba 5d": 3, "Sr 4d": 1, "the rest": 3}, "shares_within_0.3_eV_of_the_conduction_band_bottom_percent": {"Ru 4d": 65, "O 2p": 28, "Ba 5d": 4, "Sr 4d": 1, "the rest": 2}, "shares_of_the_highest_filled_state_percent": {"O 2p": 50, "Ru 4d": 46, "Ba 5d": 2, "the rest": 2}, "shares_of_the_lowest_empty_state_percent": {"Ru 4d": 70, "O 2p": 23, "Ba 5d": 4, "Sr 4d": 1, "the rest": 2}, "other_spins_edge_below_the_valence_band_top_eV": 0.2, "other_spins_edge_above_the_conduction_band_bottom_eV": 0.06, "top_and_bottom_have_opposite_spins": false}, "structure": {"cell": {"a": 5.878, "c": 19.72}, "sites": [["Ba", "2a", 0, 0, 0], ["Ba", "2b", "1/3", "2/3", 0.1241], ["Ba", "2b", "1/3", "2/3", 0.3439], ["Ba", "2b", "1/3", "2/3", 0.738], ["Sr", "2b", "1/3", "2/3", 0.9311], ["Ru", "2a", 0, 0, 0.1725], ["Ru", "2a", 0, 0, 0.303], ["Ru", "2b", "1/3", "2/3", 0.5594], ["O", "6c", 0.1549, 0.8451, 0.855], ["O", "6c", 0.1555, 0.8445, 0.2352], ["O", "6c", 0.1662, 0.8338, 0.6195], ["O", "6c", 0.486, 0.514, 0.507]], "relaxed_in": "r²SCAN", "starting_structure": "a guess, made by putting other elements into another crystal's structure, and relaxing or resizing it with learned potentials"}, "ground_state": {"method": "r²SCAN", "program": "our DFT code", "energy_above_hull_meV_per_atom": 5, "magnetic_order": "ferrimagnetic"}, "notes_on_the_results": {"notes": ["The highest energy at which Ba 5p holds most of the states is −11.65 eV, and the next band begins 4.85 eV above that.", "The remaining notes are on the crystal's structure and ground state.", "Without a U, the gap in r²SCAN of a compound with moments on an open d shell can be several times too narrow.", "The ground state leaves out spin–orbit coupling, which is strong on Ru, and can change or remove the moments, and with them the order and any gap."]}, "run_times": {"this_property": ["Our DFT code, r²SCAN single point with density of states, 2 runs (40 atoms, 108 k-points, 363-point k-mesh for the density of states, spin-polarised): 4.0 to 4.1 min each on 16 vCPUs (AMD EPYC).", "Of these, the runs added for the analysis of the shells (methods run: r²SCAN) used 65 vCPU-minutes.", "Of these, the runs added for the analysis of the band edges (methods run: r²SCAN) used 65 vCPU-minutes.", "A calculation may also rest on runs that weren't added for it."]}}